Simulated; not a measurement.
{"formula": "K2SnSi6O15", "space_group": "P-1", "property": "orbital make-up of the electronic states", "method": {"name": "r²SCAN, with Löwdin's projections of the states", "program": "our DFT code", "known_error": "In our tests on 61 crystals, our DFT code and VASP agreed within 0.05 eV on a centre and 1 point on a share nine times in ten, but another choice of orbitals often changes a share by 10 to 60% of itself, and typically moves a centre by 0.1 eV, or by 0.3 for an early metal's d and 0.7 for a metal's p."}, "notes": ["Our DFT code projects the states on free atoms' orbitals, made orthogonal by Löwdin's method, and our own script averages over energy, so counts and shares are approximate.", "A shell's centre is the mean energy of the middle 80% of its filled states, over all its element's atoms, and its marks are the means around their 10% and 90% points. Its count includes its share of the bonds, so a formally empty shell has one too.", "What a shell has below the lowest energy that is counted, as in the 2s bands of N, O and F, is left out, so its count can be short.", "Energies are from the valence-band top, and states are counted down to −12 eV, or −17 for K 3p and Sn 5s. A shell may have gaps between its marks, so its centre is a mean and needn't be a level. Weight in a distant band can pull a mark far out, and the centre too.", "The shares of the highest filled and the lowest empty state are means over any states that are degenerate with them. Those within 0.3 eV can differ, since a flatter band nearby can outweigh that state.", "These states are calculated without spin–orbit coupling, which would split Sn 5p.", "The remaining notes are on the crystal's structure and ground state.", "The gap in r²SCAN is typically 20 to 30% too narrow, by our tests."], "caution": "Some of these results are doubtful; see the notes after them.", "values": {"filled_shells": {"K 3p": {"electrons_per_atom": 6.0, "centre_eV": -11.09, "lower_mark_eV": -11.1, "upper_mark_eV": -11.1}, "Sn 5s": {"electrons_per_atom": 0.6, "centre_eV": -6.78, "lower_mark_eV": -8.1, "upper_mark_eV": -4.7}, "Sn 5p": {"electrons_per_atom": 0.9, "centre_eV": -4.17, "lower_mark_eV": -5.5, "upper_mark_eV": -2.0}, "Si 3p": {"electrons_per_atom": 0.9, "centre_eV": -4.67, "lower_mark_eV": -7.2, "upper_mark_eV": -1.8}, "O 2p": {"electrons_per_atom": 5.2, "centre_eV": -2.73, "lower_mark_eV": -6.6, "upper_mark_eV": -0.6}}, "shares_within_0.3_eV_of_the_valence_band_top_percent": {"O 2p": 97, "Si 3p": 1, "the rest": 1}, "shares_within_0.3_eV_of_the_conduction_band_bottom_percent": {"Sn 5s": 19, "O 2p": 9, "Si 3p": 2, "the rest": 70}, "shares_of_the_highest_filled_state_percent": {"O 2p": 98, "Si 3p": 1, "the rest": 1}, "shares_of_the_lowest_empty_state_percent": {"Sn 5s": 16, "O 2p": 6, "Si 3p": 1, "the rest": 76}}, "structure": {"cell": {"a": 6.962, "b": 7.325, "c": 7.59, "alpha": 99.57, "beta": 105.78, "gamma": 112.98}, "sites": [["K", "2i", 0.2935, 0.7174, 0.8108], ["Sn", "1a", 0, 0, 0], ["Si", "2i", 0.1517, 0.8361, 0.3708], ["Si", "2i", 0.3053, 0.1946, 0.7463], ["Si", "2i", 0.3147, 0.4995, 0.3166], ["O", "1h", 0.5, 0.5, 0.5], ["O", "2i", 0.1078, 0.2775, 0.1981], ["O", "2i", 0.1156, 0.2675, 0.6591], ["O", "2i", 0.1894, 0.9151, 0.1946], ["O", "2i", 0.2191, 0.6513, 0.4005], ["O", "2i", 0.2773, 0.1113, 0.9238], ["O", "2i", 0.2928, 0.0166, 0.5779], ["O", "2i", 0.449, 0.6038, 0.1835]], "relaxed_in": "r²SCAN", "starting_structure": "a guess, made by putting other elements into another crystal's structure, and relaxing or resizing it with learned potentials"}, "ground_state": {"method": "r²SCAN", "program": "our DFT code", "energy_above_hull_meV_per_atom": 0, "magnetic_order": "none"}, "notes_on_the_results": {"notes": ["The highest energy at which K 3p holds most of the states is −10.99 eV, and the next band begins 1.75 eV above that.", "The rest of the states lies in shells that aren't named, such as most elements' outer s, or in no orbital, as between the atoms. At the conduction-band bottom it is so large that the named shells are a poor description. Most metals' empty p shells aren't projected on, so their neighbours' counts and shares take in part of that weight."]}, "run_times": {"this_property": ["Our DFT code, r²SCAN single point with density of states (24 atoms, 80 k-points, 720-point k-mesh for the density of states): 42 s on 16 vCPUs (AMD EPYC)."]}}